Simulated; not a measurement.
{"series": "Adsorption of OHx on hydroxylated monoclinic HfO₂(-111), with 2.3 terminal OH and 2.3 bridging OH per nm²", "what_changes": "the number of H", "about": "These values are gathered from the members' own records, and the series may have further members that aren't given here. A pair of members is compared in the methods that have both. The methods disagree on it if two put it in opposite orders, each by more than any stated margin, and it's otherwise too close to tell if one is within that margin. Signs are counted likewise. A percentage is null where the mean size is within the margin. Agreement between methods doesn't show that they're right.", "quantities": [{"quantity": "adsorption energy, in eV", "methods_and_checks": ["Plane-wave PAW DFT, with one adsorbate in a periodic slab's cell. A learned potential proposed the poses, r²SCAN+rVV10 relaxed the best, and the other functionals took its lowest structure, which they relaxed again on metals and left as it was elsewhere, so another form may be lower in them. Each value is for the lowest structure found in which the adsorbate stays whole, counted from the clean slab and the free adsorbate, and is negative for binding. A member that reacted in every start, or in effect in its lowest structure, is missing. Reactions weren't searched for and no barrier was calculated, so a member with no remark on a lower product may be only metastable too. Members can also differ in their cell, as each one's coverage shows, and unlike surfaces in their slab's thickness and in how fully they're ended."], "members": [{"member": "O", "note": "0.8 per nm²; O bonded to the surface's Hf at 2.12 Å; its class is unchecked against measurements", "r²SCAN+rVV10": -2.61, "rev-vdW-DF2": -2.84, "RPBE-D3": -2.34, "HSE06-D3": -2.37, "ωB97M-V": -2.41}, {"member": "OH", "note": "0.8 per nm²; O bonded to the surface's Hf at 2.21 Å; its class is unchecked against measurements", "r²SCAN+rVV10": -1.78, "rev-vdW-DF2": -1.81, "RPBE-D3": -1.4, "HSE06-D3": -1.4, "ωB97M-V": -1.47}, {"member": "H2O", "note": "0.8 per nm²; O bonded to the surface's Hf at 2.29 Å, hydrogen-bonded; its class is unchecked against measurements", "r²SCAN+rVV10": -1.4, "rev-vdW-DF2": -1.23, "RPBE-D3": -1.11, "HSE06-D3": -1.31, "ωB97M-V": -1.38}], "agreement": {"margin": 0.05, "all methods": {"on_each_member's_sign": {"agree": 3, "disagree": 0}, "on_each_pair's_order": {"agree": 3, "disagree": 0}}, "rev-vdW-DF2 against r²SCAN+rVV10": {"on_each_member's_sign": {"agree": 3, "disagree": 0}, "on_each_pair's_order": {"agree": 3, "disagree": 0}, "mean_difference": -0.03, "mean_absolute_difference_as_percent_of_the_mean_size": 7.4, "mean_absolute_difference_in_changes_between_members_as_percent_of_their_mean_size": 33.1}, "RPBE-D3 against r²SCAN+rVV10": {"on_each_member's_sign": {"agree": 3, "disagree": 0}, "on_each_pair's_order": {"agree": 3, "disagree": 0}, "mean_difference": 0.313, "mean_absolute_difference_as_percent_of_the_mean_size": 16.2, "mean_absolute_difference_in_changes_between_members_as_percent_of_their_mean_size": 9.1}, "HSE06-D3 against r²SCAN+rVV10": {"on_each_member's_sign": {"agree": 3, "disagree": 0}, "on_each_pair's_order": {"agree": 3, "disagree": 0}, "mean_difference": 0.237, "mean_absolute_difference_as_percent_of_the_mean_size": 12.3, "mean_absolute_difference_in_changes_between_members_as_percent_of_their_mean_size": 24.0}, "ωB97M-V against r²SCAN+rVV10": {"on_each_member's_sign": {"agree": 3, "disagree": 0}, "on_each_pair's_order": {"agree": 3, "disagree": 0}, "mean_difference": 0.177, "mean_absolute_difference_as_percent_of_the_mean_size": 9.2, "mean_absolute_difference_in_changes_between_members_as_percent_of_their_mean_size": 24.0}}}]}